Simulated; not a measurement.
{"property": "local vibrational modes of a defect", "host": "wurtzite AlN", "formula": "AlN", "defect": "B on a site of Al paired with a vacancy of N", "symbol": "B_Al–v_N", "charge": "+1", "space_group_of_the_host": "P6_3mc", "series": ["Local modes of B on a site of Al paired with another defect, in wurtzite AlN", "Local modes of B_Al–v_N in wurtzite AlN, by charge", "Local modes of B_Al–v_N(+1) across hosts"], "method": "Every value is calculated by DFT, and not measured, in the plane-wave PAW program VASP 6.6.1, and is in the meta-GGA r²SCAN unless it's under another method's name. The cell has 72 sites, on the lattice of r²SCAN in our DFT code, with one mean-value k-point, a cutoff of 500 eV and the PAW files Al, B_GW and N_GW_new. Its charge has a uniform background, and its forces no correction for that. Each run began with a rough one in PBEsol, from neutral atoms, whose mismatch in charge can set off a BRMIX warning there. The form and spin that it starts from were the lowest at this charge in HSE06, in a search of many sites, shapes and spins in our DFT code, on an earlier build, in which this charge is stable for some Fermi levels. That leaves out states whose carrier spreads into the host's bands. Such a search misses a lower form in about 4% of cases. r²SCAN relaxed that start, and moved the light atom (B#1) by ±0.02 Å along three axes. The other force constants began as the perfect supercell's in r²SCAN, with guessed springs for new bonds. Those that a local mode needs were then calculated, by further moves along it, until at least 95% of it lay along calculated moves. That analysis is by our own code. To compare methods, the screened hybrid HSE06 and the GGAs PBEsol and RPBE were each set to relax the defect in that cell, and to move it there along the highest of those modes, up to three (only the highest of a degenerate set), allowing for a small change in their shape. All keep that one lattice. Each method's own would change its values. There is no dispersion term, spin–orbit coupling, temperature or zero-point expansion of the lattice.", "lab_check": "For modes of heavier atoms, r²SCAN passed a check against 45 measured lines in semiconductors, with none in an oxide. It found no mode for one. Its harmonic values of the rest were 2.0% off on average and 9% at worst, and its changes between defects in one host were 8% off, with the right sign in 269 of the 270 that were over 3%. HSE06 was about 2% off, and PBEsol and RPBE 3 to 4% too low. Over both H and heavier atoms, 45 isotope shifts were 4.6% off. Most of the measured lines were read in abstracts, reviews and tables, and no mode in a gap of the host's bands was among them.", "known_error": "In 95 defects in oxides, nitrides and other crystals with wide gaps, a cell of about twice this size changed local modes by 0.5% on average and 2.6% at most, but for one that relaxed otherwise. A 2×2×2 k-mesh changed those of about 120 defects by 0.2% on average and 3% at most. Harder PAW files at 950 eV changed 115 defects' modes by 0.5% on average and 7% at most. Moving every atom changed three defects' by at most 0.2%. A mode near a band's edge can count as local in one cell and not in another, and one can be missed if it's weakly localised, above all in a gap, or if it lies mostly on a displaced neighbour. Under 1,000 cm⁻¹ HSE06's values, which come from its forces, are now and then rough. ", "definitions": "A local mode here lies outside the perfect crystal's phonon bands (over 1% above their top, or in a gap and 2.5% clear of them), and has at least 30% of its kinetic energy on the light atoms and their neighbours. The defect's other atoms may have modes of their own, which are given apart, and only where they were calculated and lie over 2% above the bands. The point group is that of the atoms within about 3 Å of the defect, to 0.05 Å. Modes that it makes degenerate are given as one, at their mean, since the cell's shape and its k-points can split them, and can lower the point group too. Wavenumbers are harmonic unless they're called anharmonic, and are for each element's commonest isotope. Whether a mode shows in infrared absorption or Raman scattering isn't calculated. A light atom's force constants and own wavenumbers are with every other atom held, along its three principal axes, and aren't lines of a spectrum. Its quartiles are those of the wavenumbers among which its kinetic energy along that axis is shared once all atoms move. Inside the host's bands these are rough, since they rest mostly on the perfect crystal's force constants, and are no sharp lines. A small v is a vacancy.", "structure_in_r²SCAN": {"shape": "One B lies 0.51 Å from a 4-fold site of Al, with 3 N at 1.53 to 1.54 Å. A 4-fold site of N is empty, 2.40 Å from the B.", "point_group": "Cs", "atoms_Å": {"B#1": "0.000 0.000 0.000", "N#2": "-0.338 -0.194 1.482", "N#3": "-0.343 1.338 -0.668", "N#4": "0.986 -0.970 -0.669"}, "largest_force_left_eV/Å": 0.004}, "electrons_in_r²SCAN": {"net_spin_μB": 0, "least_gap_within_one_spin_at_the_k_point_eV": 3.9, "energies_of_other_net_spins_above_it_unrelaxed_eV": {"2 μB": 3.16}}, "top_of_the_host's_phonon_bands_in_r²SCAN": "898 cm⁻¹, from the force constants of a perfect cell of 160 sites. Those lack the long-range field of the longest longitudinal optical waves, which may lie higher, or in a gap. Without that field a gap among the optical bands can also close, and a mode in it then isn't listed.", "local_modes": [{"r²SCAN_wavenumber_cm⁻¹": 950, "degeneracy": 1, "lies": "6% above the host's phonon bands, but so near them that the longest longitudinal optical waves, which the cell lacks, may reach it", "shares_of_its_kinetic_energy": {"B#1": 0.57, "N#3": 0.13, "N#2": 0.06, "N#4": 0.05}, "moves_for_a_longest_of_1": {"B#1": "0.28 -0.83 0.49", "N#2": "-0.03 0.19 -0.21", "N#3": "-0.13 0.35 -0.21", "N#4": "-0.11 0.23 -0.05"}, "changes_of_bonds_with_those_moves": {"B#1–N#2": -0.74, "B#1–N#3": 1.42, "B#1–N#4": -0.68}, "direction_of_B#1's_move": "61° from the c axis", "isotopes_in_r²SCAN": [{"change": "¹⁰B in place of ¹¹B at B#1", "wavenumber_cm⁻¹": 978, "shift_cm⁻¹": 27.6}, {"change": "¹⁵N in place of ¹⁴N at N#3", "wavenumber_cm⁻¹": 946, "shift_cm⁻¹": -4.0}], "by_method_cm⁻¹": {"r²SCAN": 950, "HSE06": 978, "PBEsol": 966, "RPBE": 964}, "methods'_range_as_%_of_their_mean": 2.9}, {"r²SCAN_wavenumber_cm⁻¹": 947, "degeneracy": 1, "lies": "5% above the host's phonon bands, but so near them that the longest longitudinal optical waves, which the cell lacks, may reach it", "shares_of_its_kinetic_energy": {"B#1": 0.58, "N#4": 0.11, "N#2": 0.11, "N#3": 0.03}, "moves_for_a_longest_of_1": {"B#1": "-0.50 0.31 0.81", "N#2": "0.15 -0.04 -0.35", "N#3": "0.10 -0.07 -0.16", "N#4": "0.20 -0.20 -0.26"}, "changes_of_bonds_with_those_moves": {"B#1–N#2": -1.21, "B#1–N#4": 1.24}, "direction_of_B#1's_move": "36° from the c axis", "isotopes_in_r²SCAN": [{"change": "¹⁰B in place of ¹¹B at B#1", "wavenumber_cm⁻¹": 974, "shift_cm⁻¹": 27.6}], "by_method_cm⁻¹": {"r²SCAN": 947, "HSE06": 973, "PBEsol": 961, "RPBE": 959}, "methods'_range_as_%_of_their_mean": 2.8}], "light_atoms_in_r²SCAN": [{"atom": "B#1", "neighbours_Å": {"N#2": 1.533, "N#3": 1.534, "N#4": 1.536}, "principal_axes": [{"axis": "0.22 -0.79 0.57", "force_constant_eV/Å²": 26.4, "own_wavenumber_cm⁻¹": 808, "quartiles_cm⁻¹": [520, 950, 950]}, {"axis": "-0.53 0.40 0.75", "force_constant_eV/Å²": 26.2, "own_wavenumber_cm⁻¹": 805, "quartiles_cm⁻¹": [510, 950, 950]}, {"axis": "0.82 0.47 0.33", "force_constant_eV/Å²": 16.2, "own_wavenumber_cm⁻¹": 632, "quartiles_cm⁻¹": [520, 670, 730]}]}], "bonds_by_method_Å": {"mean from B#1 to N#2, N#3 and N#4": {"r²SCAN": 1.534, "HSE06": 1.529, "PBEsol": 1.529, "RPBE": 1.532}}, "host_crystal": {"primitive_cell_Å": ["3.1071 0.0000 0.0000", "-1.5536 2.6908 0.0000", "0.0000 0.0000 4.9789"], "supercell_matrices": {"72 sites": [[-3, -1, -1], [3, 1, -1], [0, -3, 1]]}}, "run_times": ["r²SCAN relaxation, force constants and local modes, in VASP, in the small cell (71 atoms): 2,883 s on 16 vCPUs (Intel Xeon).", "HSE06 relaxation and displacements, in VASP, in the small cell (71 atoms): 790 s on 16 vCPUs (AMD EPYC).", "PBEsol relaxation and displacements, in VASP, in the small cell (71 atoms): 182 s on 16 vCPUs (AMD EPYC).", "RPBE relaxation and displacements, in VASP, in the small cell (71 atoms): 179 s on 16 vCPUs (Intel Xeon).", "r²SCAN single point at another spin, in VASP, in the small cell (71 atoms): 99 s on 16 vCPUs (Intel Xeon)."]}